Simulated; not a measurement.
{"series": "Adsorption of Mo(CO)6 on bare oxides, beyond DFT", "what_changes": "the oxide", "about": "These values are gathered from the members' own records, and the series may have further members that aren't given here. A pair of members is compared in the methods that have both. The methods disagree on it if two put it in opposite orders, each by more than any stated margin, and it's otherwise too close to tell if one is within that margin. Signs are counted likewise. A percentage is null where the mean size is within the margin. Agreement between methods doesn't show that they're right.", "quantities": [{"quantity": "adsorption energy, in eV", "methods_and_checks": ["Plane-wave PAW DFT, with one adsorbate in a periodic slab's cell. A learned potential proposed the poses, r²SCAN+rVV10 relaxed the best, and the other functionals took its lowest structure, which they relaxed again on metals and left as it was elsewhere, so another form may be lower in them. Each value is for the lowest structure found in which the adsorbate stays whole, counted from the clean slab and the free adsorbate, and is negative for binding. A member that reacted in every start, or in effect in its lowest structure, is missing. Reactions weren't searched for and no barrier was calculated, so a member with no remark on a lower product may be only metastable too. Members can also differ in their cell, as each one's coverage shows, and unlike surfaces in their slab's thickness and in how fully they're ended. The methods beyond DFT are single points on r²SCAN+rVV10's structures. The RPA takes the whole slab and PBEsol's orbitals, and rSE adds renormalised single excitations. A CCSD(T)-corrected value is RPA+rSE's on the slab, or failing that r²SCAN+rVV10's, plus CCSD(T)'s difference from it on a capped cluster."], "members": [{"member": "bare α-quartz SiO₂(0001), closed by siloxane bridges", "note": "0.7 per nm²; no bond to the surface; in r²SCAN+rVV10 its class is unchecked against measurements; in CCSD(T) its class is unchecked against measurements", "CCSD(T)-corrected": -0.33, "RPA+rSE": -0.34, "RPA": -0.28, "r²SCAN+rVV10": -0.37, "rev-vdW-DF2": -0.3, "RPBE-D3": -0.39, "HSE06-D3": -0.49, "ωB97M-V": -0.4}, {"member": "bare anatase TiO₂(101)", "note": "0.9 per nm²; O bonded to the surface's Ti at 2.58 Å; in r²SCAN+rVV10 its class is unchecked against measurements; in RPA+rSE its class is unchecked against measurements", "RPA+rSE": -0.94, "RPA": -0.69, "r²SCAN+rVV10": -0.88, "rev-vdW-DF2": -0.6, "RPBE-D3": -0.55, "HSE06-D3": -0.96, "ωB97M-V": -0.91}, {"member": "bare monoclinic ZrO₂(-111)", "note": "0.8 per nm²; O bonded to the surface's Zr at 2.20 Å; in r²SCAN+rVV10 its class is unchecked against measurements; in RPA+rSE its class is unchecked against measurements", "RPA+rSE": -1.24, "RPA": -0.92, "r²SCAN+rVV10": -1.41, "rev-vdW-DF2": -0.99, "RPBE-D3": -0.55, "HSE06-D3": -1.56, "ωB97M-V": -1.27}, {"member": "bare monoclinic HfO₂(-111)", "note": "0.8 per nm²; O bonded to the surface's Hf at 2.19 Å; in r²SCAN+rVV10 its class is unchecked against measurements; in RPA+rSE its class is unchecked against measurements", "RPA+rSE": -1.33, "RPA": -1.03, "r²SCAN+rVV10": -1.53, "rev-vdW-DF2": -1.05, "RPBE-D3": -0.64, "HSE06-D3": -1.61, "ωB97M-V": -1.34}], "agreement": {"margin": 0.05, "all methods": {"on_each_member's_sign": {"agree": 4, "disagree": 0}, "on_each_pair's_order": {"agree": 4, "disagree": 0, "too_close_to_tell": 2}}, "RPA against RPA+rSE": {"on_each_member's_sign": {"agree": 4, "disagree": 0}, "on_each_pair's_order": {"agree": 6, "disagree": 0}, "mean_difference": 0.232, "mean_absolute_difference_as_percent_of_the_mean_size": 24.2, "mean_absolute_difference_in_changes_between_members_as_percent_of_their_mean_size": 25.4}, "r²SCAN+rVV10 against RPA+rSE": {"on_each_member's_sign": {"agree": 4, "disagree": 0}, "on_each_pair's_order": {"agree": 6, "disagree": 0}, "mean_difference": -0.085, "mean_absolute_difference_as_percent_of_the_mean_size": 11.9, "mean_absolute_difference_in_changes_between_members_as_percent_of_their_mean_size": 28.1}, "rev-vdW-DF2 against RPA+rSE": {"on_each_member's_sign": {"agree": 4, "disagree": 0}, "on_each_pair's_order": {"agree": 6, "disagree": 0}, "mean_difference": 0.228, "mean_absolute_difference_as_percent_of_the_mean_size": 23.6, "mean_absolute_difference_in_changes_between_members_as_percent_of_their_mean_size": 28.4}, "RPBE-D3 against RPA+rSE": {"on_each_member's_sign": {"agree": 4, "disagree": 0}, "on_each_pair's_order": {"agree": 5, "disagree": 0, "too_close_to_tell": 1}, "mean_difference": 0.43, "mean_absolute_difference_as_percent_of_the_mean_size": 47.3, "mean_absolute_difference_in_changes_between_members_as_percent_of_their_mean_size": 77.1}, "HSE06-D3 against RPA+rSE": {"on_each_member's_sign": {"agree": 4, "disagree": 0}, "on_each_pair's_order": {"agree": 5, "disagree": 0, "too_close_to_tell": 1}, "mean_difference": -0.193, "mean_absolute_difference_as_percent_of_the_mean_size": 20.0, "mean_absolute_difference_in_changes_between_members_as_percent_of_their_mean_size": 31.5}, "ωB97M-V against RPA+rSE": {"on_each_member's_sign": {"agree": 4, "disagree": 0}, "on_each_pair's_order": {"agree": 6, "disagree": 0}, "mean_difference": -0.0175, "mean_absolute_difference_as_percent_of_the_mean_size": 3.4, "mean_absolute_difference_in_changes_between_members_as_percent_of_their_mean_size": 8.9}}}]}